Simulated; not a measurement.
{"reaction": "MoO2I2 + (CH3)3CNH2 → MoO2((CH3)3CNH)I + HI", "what": "Protolysis in the gas: the (CH3)3CNH of (CH3)3CNH2 takes the place of I on Mo, and that leaves with its H.", "about": "One reaction of two uncharged molecules in the gas. The first is a precursor for atomic layer or chemical vapour deposition, a fragment of one or the product of its earlier exchanges, and the other a co-reactant, etchant, by-product or radical that it may meet. Such reactions run where doses overlap, and are only analogues of those on a surface. The reaction was listed by rule, so the same pair may react faster in another way, and its molecules may never have been made. Each is taken as a monomer, though some, such as BH3 and many of Al's, dimerise. Formulas show which atoms are joined, and no multiple bonds.", "method": {"program": "PySCF 2.15.1, in Gaussian basis sets with density fitting. Elements beyond Kr have scalar-relativistic core potentials, and lighter ones no relativity.", "search": "The learned potential OrbMol-v2 searched each molecule's shapes, conformers and spins. It sought the path from random guesses with the bonds half made, and by drawing the free molecules together, and followed each saddle down on both sides. Isomers of one complex are taken to interconvert freely.", "structures": "The lowest few forms of each molecule and the lowest path's saddles were relaxed in ωB97X-D3(BJ), in def2-TZVP with def2-SVP on C and H. So were that path's intermediates, and the reactants' complex and the deepest one where the potential binds them by over 34 kJ/mol, in one whole spin. That functional also gave the harmonic vibrations (by finite differences), the dipoles, the Mayer bond orders and the Hirshfeld charges, whose free atoms are spherical, spin-restricted Hartree–Fock ones.", "energies": "Single points on those structures in def2-TZVPD, with no counterpoise correction. ωB97M-V is the main method, and each molecule has the spin that is lowest in it. Open shells are unrestricted, and so is a singlet saddle, pair's complex or molecule with a partly filled d shell, where ωB97X-D3(BJ) finds that lower. Those states were tested for stability only in that functional, from which the others start. The d⁰ molecules of Cr, Ru and Os were tested too, unless a doubt says otherwise, but are taken as open shells only where all four functionals prefer that by 8 kJ/mol or more, since exact exchange favours it. Other singlet molecules are restricted and untested. r²SCAN has no exact exchange, and usually puts barriers too low. Spin–orbit coupling is left out, but for the levels of free O, OH and halogen atoms, which are from separate first-order PBE0 runs in our DFT code.", "thermal_terms": "Ideal gases at 1 bar, of rigid rotors with unscaled harmonic vibrations, each in one conformer. The entropy of modes under about 100 cm⁻¹ is damped by Grimme's formula. All the methods share these terms.", "rates": "Transition-state theory from the free reactants over each saddle, with Eckart's tunnelling. That is in series with their meeting, as hard spheres 5 Å across, and with the products' parting, by detailed balance with such a meeting (or for a single product, with its falling apart at kT/h). They're forward rates, in the limit of high pressure, with any complex in a steady state. An error of 10 kJ/mol changes one eightfold at 300 °C. The shared entropies' error can be tenfold too, and isn't in the spread."}, "known_errors": ["Against measurements on small molecules, ωB97M-V missed three of our five marks. Its reaction enthalpies are off by 7 kJ/mol on average (8%) in 27 cases with no transition metal, which passed, and by 20 (24%) in 14 with one, which missed. Its 16 rates of abstraction are off threefold on average, which passed. Its 12 other rates are off twentyfold, and their changes between like cases by 106%, which missed. The worst are its only two of transition metals: Ti(NMe2)4 with NH3 is ten million times too slow, for no known reason, and Fe(CO)4 with H2, which changes spin, 20,000 times too fast. Its 20 activation energies are off by 7 kJ/mol (42%), which missed. In that order CCSD(T), which lacks that Ti case, is off by 6%, 16%, elevenfold, eightfold and 21%. Four more cases have no calculated rate. Nearly all the rates are of silanes and germanes, and none is of Mo, W, Ru, Rh or Ir, nor of an exchange between centres, a silylation, an addition to an oxo or a transfer of O.", "In 47 random cases with a rate, most of them small, a separate search from other random starts gave one over ten times higher in 1 (2%), by 300,000 times, and over ten times lower in 2.", "DFT refines only the potential's lowest saddle for a stage, unless that fails. "], "molecules": {"MoO2I2": {"spin": "singlet", "reacting_bonds": ["Mo–I 2.57 Å, order 1.12"], "charges_e": ["Mo +0.75"], "dipole_D": 1.74, "symmetry_number": 2}, "(CH3)3CNH2": {"spin": "singlet", "reacting_bonds": ["H–N 1.02 Å, order 0.99"], "dipole_D": 1.29, "symmetry_number": 1}, "MoO2((CH3)3CNH)I": {"spin": "singlet", "reacting_bonds": ["Mo–N 1.90 Å, order 1.09"], "charges_e": ["Mo +0.82"], "dipole_D": 4.96, "symmetry_number": 1}, "HI": {"spin": "singlet", "reacting_bonds": ["H–I 1.61 Å, order 0.99"], "dipole_D": 0.51, "symmetry_number": 1}}, "reaction_enthalpy_at_298_K_kJ_mol": {"ωB97M-V": 10.7, "PW6B95-D3(BJ)": 19.7, "PBE0-D3(BJ)": 18.0, "r²SCAN-D4": 18.1, "range": "9.0 kJ/mol, 54% of their mean size", "signs": "agree"}, "of_which_zero_point_kJ_mol": -13.8, "reaction_entropy_at_298_K_J_mol_K": -23.7, "ωB97M-V_reaction_free_energy_at_1_bar_kJ_mol": {"100 °C": 20.0, "200 °C": 22.8, "300 °C": 25.5, "400 °C": 28.1}, "paths": [{"whole_spin": "singlet", "tries": 160, "path": "The lowest found. A lower one may exist.", "stages": [{"saddle_between": "the reactants' complex and the products' complex, by descents on the potential, whose saddle is like this one", "imaginary_mode_cm-1": "907i", "enthalpy_over_the_free_reactants_at_298_K_kJ_mol": {"ωB97M-V": 37.1, "PW6B95-D3(BJ)": 37.5, "PBE0-D3(BJ)": 23.2, "r²SCAN-D4": 22.9, "range": "14.6 kJ/mol, 48% of their mean size", "signs": "agree"}, "of_which_zero_point_kJ_mol": -11.8, "entropy_at_298_K_J_mol_K": -177.8, "parting": ["Mo–I 4.14 Å, order 0.08", "H–N 1.34 Å, order 0.31"], "forming": ["Mo–N 2.01 Å, order 0.79", "H–I 1.86 Å, order 0.72"], "charge_on_the_first_reactants_atoms_e": -0.18, "structure_Å": "Mo 0.00 0.00 0.00; I -0.84 -0.02 -2.42; I 0.61 3.78 -1.56; O 1.60 -0.42 0.07; O -0.86 -1.11 0.89; C -2.57 1.93 0.64; H -2.44 2.43 -0.33; H -3.50 2.29 1.09; H -2.68 0.85 0.48; C -1.39 2.25 1.56; C -1.29 3.76 1.82; H -1.22 4.32 0.88; H -0.40 4.00 2.43; H -2.18 4.10 2.37; C -1.49 1.50 2.89; H -1.56 0.41 2.74; H -2.39 1.82 3.43; H -0.62 1.71 3.53; N -0.14 1.82 0.84; H 0.69 2.06 1.39; H 0.10 2.64 -0.18"}], "lowest_complexes_found": [{"what": "the reactants' complex", "enthalpy_over_the_free_reactants_at_298_K_kJ_mol": {"ωB97M-V": -78.6, "PW6B95-D3(BJ)": -73.3, "PBE0-D3(BJ)": -76.7, "r²SCAN-D4": -68.8, "range": "9.8 kJ/mol, 13% of their mean size", "signs": "agree"}, "entropy_at_298_K_J_mol_K": -181.5, "parting": ["Mo–I 2.71 Å, order 0.97", "H–N 1.02 Å, order 0.95"], "forming": ["Mo–N 2.28 Å, order 0.45", "H–I 2.73 Å, order 0.03"], "charge_on_the_first_reactants_atoms_e": -0.27}]}], "rates": {"°C": [100, 200, 300, 400], "log10_rate_constant_cm3_per_molecule_and_s": {"ωB97M-V": [-20.8, -19.7, -19.0, -18.5], "PW6B95-D3(BJ)": [-20.9, -19.8, -19.0, -18.5], "PBE0-D3(BJ)": [-18.9, -18.2, -17.7, -17.4], "r²SCAN-D4": [-18.8, -18.2, -17.7, -17.4], "range": [2.1, 1.6, 1.3, 1.1]}, "ωB97M-V_log10_chance_per_collision": [-11.2, -10.2, -9.5, -9.0], "ωB97M-V_limited_at_300_°C_by": "a saddle", "ωB97M-V_tunnelling_factor_at_the_highest_saddle": [1.8, 1.4, 1.3, 1.2]}, "run_times": ["search over shapes, conformers and spins, with the learned potential OrbMol-v2, 4 runs (2 to 19 atoms): 7 to 122 s each on 4 vCPUs (AMD EPYC, Intel Xeon).", "ωB97X-D3(BJ) relaxations and vibrations, and single points in four functionals, in PySCF, 2 runs (5 to 19 atoms): 438 to 3,494 s each on 8 vCPUs (AMD EPYC).", "ωB97X-D3(BJ) relaxations and vibrations, and single points in four functionals, in PySCF, 2 runs (2 to 16 atoms): 11 to 340 s each on 4 vCPUs (AMD EPYC).", "search for a reaction's path, with the learned potential OrbMol-v2, 2 runs (21 atoms): 697 to 950 s each on 16 vCPUs (AMD EPYC).", "ωB97X-D3(BJ) saddle search and vibrations, and single points in four functionals, in PySCF (21 atoms): 2,084 s on 16 vCPUs (Intel Xeon).", "ωB97X-D3(BJ) relaxation of a complex, its vibrations, and single points in four functionals, in PySCF (21 atoms): 3,179 s on 16 vCPUs (AMD EPYC)."]}